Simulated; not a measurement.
{"series": "Diffusion of Cl in place of Si, with one Si vacancy, along interfaces of MoSi2 (C11b)", "what_changes": "the liner or cap", "about": "These values are gathered from the members' own records, and the series may have further members that aren't given here. A pair of members is compared in the methods that have both. The methods disagree on it if two put it in opposite orders, each by more than any stated margin, and it's otherwise too close to tell if one is within that margin. Signs are counted likewise. A percentage is null where the mean size is within the margin. Agreement between methods doesn't show that they're right.", "quantities": [{"quantity": "migration barrier in the easiest direction, in eV", "methods_and_checks": ["r²SCAN forms and saddles in the DFT code, from a learned potential's search, with the other methods as single points on those structures, scaled to their own lattices. They're at 0 K, with one defect in a small periodic cell. Each migration barrier counts from the lowest state in its own cell, so an interface that binds the mover can have a higher one than the crystal and still carry more. A migration barrier leaves out the cost of forming the defect. Antisites weren't sought beside a guest, while one of the host's own defects stands for any small group that was found with that atom less or more. Guests weren't tried inside the liner or cap. This sort missed its lab check, of activation energies along wires' interfaces. Differences between liners or caps were off by 0.39 eV, or 128% of their measured size. Real liners and caps are often amorphous, and ours are crystals."], "members": [{"member": "coincidence interface of tetragonal MoSi2(110) with N-terminated TiN(111)", "r²SCAN": 2.55, "PBEsol": 2.58, "RPBE": 2.31}, {"member": "coincidence interface of tetragonal MoSi2(110) with O-terminated α-quartz SiO2(0001)", "note": "The clean interface already has Mo on a site of the crystal's Si (1.3 Å from the plane). Sites here are named by their atoms in the clean cell. So a guest or vacancy in such an atom's place is really on the other sublattice, and its binding includes that antisite's removal, while the other element in its place restores the crystal's order.", "r²SCAN": 5.57, "PBEsol": 4.93, "RPBE": 5.1}, {"member": "coincidence interface of tetragonal MoSi2(110) with Si-terminated 3C-SiC(111)", "note": "For Cl in place of Si, with one Si vacancy, at the interface: in this narrow cell it can travel through its periodic image, by a closed row of displaced atoms or by leaving a part of itself behind, which is no lone defect's route. Such forms, and the hops whose proposed paths do so, were set aside. ", "r²SCAN": 3.51, "PBEsol": 2.89, "RPBE": 3.12}, {"member": "coincidence interface of tetragonal MoSi2(110) with Ta-terminated WC-type TaN(0001)", "note": "For Cl in place of Si, with one Si vacancy, at the interface: its highest hop along [-111] moves 4 atoms at once, by 6.9 Å in all, in a cell only 9.0 Å wide, so its barrier may depend on that width.", "r²SCAN": 3.0, "PBEsol": 2.65, "RPBE": 2.67}, {"member": "coincidence interface of tetragonal MoSi2(110) with Ti-terminated TiN(111)", "r²SCAN": 3.79, "PBEsol": 3.52, "RPBE": 3.4}, {"member": "coincidence interface of tetragonal MoSi2(110) with β-Si3N4(0001)", "r²SCAN": 3.13, "PBEsol": 2.97, "RPBE": 2.79}], "agreement": {"margin": 0.05, "all methods": {"on_each_member's_sign": {"agree": 6, "disagree": 0}, "on_each_pair's_order": {"agree": 14, "disagree": 1}}, "PBEsol against r²SCAN": {"on_each_member's_sign": {"agree": 6, "disagree": 0}, "on_each_pair's_order": {"agree": 14, "disagree": 1}, "mean_difference": -0.335, "mean_absolute_difference_as_percent_of_the_mean_size": 9.6, "mean_absolute_difference_in_changes_between_members_as_percent_of_their_mean_size": 26.9}, "RPBE against r²SCAN": {"on_each_member's_sign": {"agree": 6, "disagree": 0}, "on_each_pair's_order": {"agree": 15, "disagree": 0}, "mean_difference": -0.36, "mean_absolute_difference_as_percent_of_the_mean_size": 10.0, "mean_absolute_difference_in_changes_between_members_as_percent_of_their_mean_size": 7.7}}}, {"quantity": "segregation energy of the lowest state, in eV (negative where it's bound)", "methods_and_checks": ["r²SCAN forms and saddles in the DFT code, from a learned potential's search, with the other methods as single points on those structures, scaled to their own lattices. They're at 0 K, with one defect in a small periodic cell. Each migration barrier counts from the lowest state in its own cell, so an interface that binds the mover can have a higher one than the crystal and still carry more. A migration barrier leaves out the cost of forming the defect. Antisites weren't sought beside a guest, while one of the host's own defects stands for any small group that was found with that atom less or more. Guests weren't tried inside the liner or cap. This sort missed its lab check, of activation energies along wires' interfaces. Differences between liners or caps were off by 0.39 eV, or 128% of their measured size. Real liners and caps are often amorphous, and ours are crystals. The perfect crystal's energy, from which a segregation energy counts, is corrected to a cell of 432 sites, by a method's own change there, or else by that of r²SCAN (or RPBE, for RPBE+D4). In MoSi2 and WSi2 a defect's energy can converge slowly with the cell's size. So a weak binding's sign may differ at a lower coverage. "], "members": [{"member": "coincidence interface of tetragonal MoSi2(110) with N-terminated TiN(111)", "r²SCAN": -3.03, "PBEsol": -2.68, "RPBE": -2.87}, {"member": "coincidence interface of tetragonal MoSi2(110) with O-terminated α-quartz SiO2(0001)", "note": "The clean interface already has Mo on a site of the crystal's Si (1.3 Å from the plane). Sites here are named by their atoms in the clean cell. So a guest or vacancy in such an atom's place is really on the other sublattice, and its binding includes that antisite's removal, while the other element in its place restores the crystal's order.", "r²SCAN": -4.12, "PBEsol": -3.79, "RPBE": -3.91}, {"member": "coincidence interface of tetragonal MoSi2(110) with Si-terminated 3C-SiC(111)", "note": "For Cl in place of Si, with one Si vacancy, at the interface: in this narrow cell it can travel through its periodic image, by a closed row of displaced atoms or by leaving a part of itself behind, which is no lone defect's route. Such forms, and the hops whose proposed paths do so, were set aside. ", "r²SCAN": -3.28, "PBEsol": -2.73, "RPBE": -2.91}, {"member": "coincidence interface of tetragonal MoSi2(110) with Ta-terminated WC-type TaN(0001)", "note": "For Cl in place of Si, with one Si vacancy, at the interface: its highest hop along [-111] moves 4 atoms at once, by 6.9 Å in all, in a cell only 9.0 Å wide, so its barrier may depend on that width.", "r²SCAN": -2.22, "PBEsol": -2.1, "RPBE": -1.97}, {"member": "coincidence interface of tetragonal MoSi2(110) with Ti-terminated TiN(111)", "r²SCAN": -2.49, "PBEsol": -2.32, "RPBE": -2.24}, {"member": "coincidence interface of tetragonal MoSi2(110) with β-Si3N4(0001)", "r²SCAN": -2.43, "PBEsol": -2.06, "RPBE": -2.14}], "agreement": {"margin": 0.05, "all methods": {"on_each_member's_sign": {"agree": 6, "disagree": 0}, "on_each_pair's_order": {"agree": 13, "disagree": 0, "too_close_to_tell": 2}}, "PBEsol against r²SCAN": {"on_each_member's_sign": {"agree": 6, "disagree": 0}, "on_each_pair's_order": {"agree": 13, "disagree": 0, "too_close_to_tell": 2}, "mean_difference": 0.315, "mean_absolute_difference_as_percent_of_the_mean_size": 10.8, "mean_absolute_difference_in_changes_between_members_as_percent_of_their_mean_size": 22.0}, "RPBE against r²SCAN": {"on_each_member's_sign": {"agree": 6, "disagree": 0}, "on_each_pair's_order": {"agree": 14, "disagree": 0, "too_close_to_tell": 1}, "mean_difference": 0.255, "mean_absolute_difference_as_percent_of_the_mean_size": 8.7, "mean_absolute_difference_in_changes_between_members_as_percent_of_their_mean_size": 10.2}}}, {"quantity": "migration barrier in the easiest direction less the perfect crystal's, in eV", "methods_and_checks": ["r²SCAN forms and saddles in the DFT code, from a learned potential's search, with the other methods as single points on those structures, scaled to their own lattices. They're at 0 K, with one defect in a small periodic cell. Each migration barrier counts from the lowest state in its own cell, so an interface that binds the mover can have a higher one than the crystal and still carry more. A migration barrier leaves out the cost of forming the defect. Antisites weren't sought beside a guest, while one of the host's own defects stands for any small group that was found with that atom less or more. Guests weren't tried inside the liner or cap. This sort missed its lab check, of activation energies along wires' interfaces. Differences between liners or caps were off by 0.39 eV, or 128% of their measured size. Real liners and caps are often amorphous, and ours are crystals."], "members": [{"member": "coincidence interface of tetragonal MoSi2(110) with N-terminated TiN(111)", "r²SCAN": 1.03, "PBEsol": 1.17, "RPBE": 0.94}, {"member": "coincidence interface of tetragonal MoSi2(110) with O-terminated α-quartz SiO2(0001)", "note": "The clean interface already has Mo on a site of the crystal's Si (1.3 Å from the plane). Sites here are named by their atoms in the clean cell. So a guest or vacancy in such an atom's place is really on the other sublattice, and its binding includes that antisite's removal, while the other element in its place restores the crystal's order.", "r²SCAN": 4.05, "PBEsol": 3.52, "RPBE": 3.73}, {"member": "coincidence interface of tetragonal MoSi2(110) with Si-terminated 3C-SiC(111)", "note": "For Cl in place of Si, with one Si vacancy, at the interface: in this narrow cell it can travel through its periodic image, by a closed row of displaced atoms or by leaving a part of itself behind, which is no lone defect's route. Such forms, and the hops whose proposed paths do so, were set aside. ", "r²SCAN": 1.99, "PBEsol": 1.48, "RPBE": 1.75}, {"member": "coincidence interface of tetragonal MoSi2(110) with Ta-terminated WC-type TaN(0001)", "note": "For Cl in place of Si, with one Si vacancy, at the interface: its highest hop along [-111] moves 4 atoms at once, by 6.9 Å in all, in a cell only 9.0 Å wide, so its barrier may depend on that width.", "r²SCAN": 1.48, "PBEsol": 1.24, "RPBE": 1.3}, {"member": "coincidence interface of tetragonal MoSi2(110) with Ti-terminated TiN(111)", "r²SCAN": 2.27, "PBEsol": 2.11, "RPBE": 2.03}, {"member": "coincidence interface of tetragonal MoSi2(110) with β-Si3N4(0001)", "r²SCAN": 1.61, "PBEsol": 1.56, "RPBE": 1.42}], "agreement": {"margin": 0.05, "all methods": {"on_each_member's_sign": {"agree": 6, "disagree": 0}, "on_each_pair's_order": {"agree": 14, "disagree": 1}}, "PBEsol against r²SCAN": {"on_each_member's_sign": {"agree": 6, "disagree": 0}, "on_each_pair's_order": {"agree": 14, "disagree": 1}, "mean_difference": -0.225, "mean_absolute_difference_as_percent_of_the_mean_size": 13.1, "mean_absolute_difference_in_changes_between_members_as_percent_of_their_mean_size": 26.9}, "RPBE against r²SCAN": {"on_each_member's_sign": {"agree": 6, "disagree": 0}, "on_each_pair's_order": {"agree": 15, "disagree": 0}, "mean_difference": -0.21, "mean_absolute_difference_as_percent_of_the_mean_size": 10.1, "mean_absolute_difference_in_changes_between_members_as_percent_of_their_mean_size": 7.7}}}, {"quantity": "activation energy of that mover's dilute flux in the easiest direction less the perfect crystal's, in eV (with the segregation energy counted)", "methods_and_checks": ["r²SCAN forms and saddles in the DFT code, from a learned potential's search, with the other methods as single points on those structures, scaled to their own lattices. They're at 0 K, with one defect in a small periodic cell. Each migration barrier counts from the lowest state in its own cell, so an interface that binds the mover can have a higher one than the crystal and still carry more. A migration barrier leaves out the cost of forming the defect. Antisites weren't sought beside a guest, while one of the host's own defects stands for any small group that was found with that atom less or more. Guests weren't tried inside the liner or cap. This sort missed its lab check, of activation energies along wires' interfaces. Differences between liners or caps were off by 0.39 eV, or 128% of their measured size. Real liners and caps are often amorphous, and ours are crystals. The perfect crystal's energy, from which a segregation energy counts, is corrected to a cell of 432 sites, by a method's own change there, or else by that of r²SCAN (or RPBE, for RPBE+D4). In MoSi2 and WSi2 a defect's energy can converge slowly with the cell's size. So a weak binding's sign may differ at a lower coverage. "], "members": [{"member": "coincidence interface of tetragonal MoSi2(110) with N-terminated TiN(111)", "r²SCAN": -2.0, "PBEsol": -1.51, "RPBE": -1.93}, {"member": "coincidence interface of tetragonal MoSi2(110) with O-terminated α-quartz SiO2(0001)", "note": "The clean interface already has Mo on a site of the crystal's Si (1.3 Å from the plane). Sites here are named by their atoms in the clean cell. So a guest or vacancy in such an atom's place is really on the other sublattice, and its binding includes that antisite's removal, while the other element in its place restores the crystal's order.", "r²SCAN": -0.07, "PBEsol": -0.27, "RPBE": -0.18}, {"member": "coincidence interface of tetragonal MoSi2(110) with Si-terminated 3C-SiC(111)", "note": "For Cl in place of Si, with one Si vacancy, at the interface: in this narrow cell it can travel through its periodic image, by a closed row of displaced atoms or by leaving a part of itself behind, which is no lone defect's route. Such forms, and the hops whose proposed paths do so, were set aside. ", "r²SCAN": -1.29, "PBEsol": -1.25, "RPBE": -1.16}, {"member": "coincidence interface of tetragonal MoSi2(110) with Ta-terminated WC-type TaN(0001)", "note": "For Cl in place of Si, with one Si vacancy, at the interface: its highest hop along [-111] moves 4 atoms at once, by 6.9 Å in all, in a cell only 9.0 Å wide, so its barrier may depend on that width.", "r²SCAN": -0.74, "PBEsol": -0.85, "RPBE": -0.67}, {"member": "coincidence interface of tetragonal MoSi2(110) with Ti-terminated TiN(111)", "r²SCAN": -0.22, "PBEsol": -0.2, "RPBE": -0.21}, {"member": "coincidence interface of tetragonal MoSi2(110) with β-Si3N4(0001)", "r²SCAN": -0.82, "PBEsol": -0.5, "RPBE": -0.72}], "agreement": {"margin": 0.05, "all methods": {"on_each_member's_sign": {"agree": 6, "disagree": 0}, "on_each_pair's_order": {"agree": 13, "disagree": 2}}, "PBEsol against r²SCAN": {"on_each_member's_sign": {"agree": 6, "disagree": 0}, "on_each_pair's_order": {"agree": 13, "disagree": 2}, "mean_difference": 0.0933, "mean_absolute_difference_as_percent_of_the_mean_size": 23.0, "mean_absolute_difference_in_changes_between_members_as_percent_of_their_mean_size": 36.8}, "RPBE against r²SCAN": {"on_each_member's_sign": {"agree": 6, "disagree": 0}, "on_each_pair's_order": {"agree": 13, "disagree": 0, "too_close_to_tell": 2}, "mean_difference": 0.045, "mean_absolute_difference_as_percent_of_the_mean_size": 9.5, "mean_absolute_difference_in_changes_between_members_as_percent_of_their_mean_size": 11.4}}}]}